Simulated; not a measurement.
{"formula": "VNiSb2", "space_group": "Pnma", "property": "plasma frequency and Fermi velocity", "method": {"name": "r²SCAN", "program": "The DFT code and BoltzTraP2 26.3.1", "known_error": "In our tests on 28 metals, its plasma frequencies missed the measured ones by 13% in the median and were mostly too high, most of all in the magnets Fe and FeSn, at 1.7 and 2.6 times the measured."}, "notes": ["BoltzTraP2 interpolated the bands from 1413 irreducible k-points. The sums over the Fermi surface are at 300 K, without spin–orbit coupling. The plasma frequency is Drude's, unscreened. All electrons are taken to have one mean free path λ, which isn't calculated. Correlations that make electrons heavier are left out.", "These are the figures of the magnetic order that is given, and can change much with that order.", "The remaining notes are on the crystal's structure and ground state.", "r²SCAN can give a metal moments that are too large, or that the real one lacks, and can choose the wrong order."], "structure": {"cell": {"a": 5.6, "b": 3.936, "c": 13.301}, "sites": [["V", "4c", -0.0025, 0.25, 0.1648], ["Ni", "4c", 0.0178, 0.25, 0.3934], ["Sb", "4c", 0.1638, 0.25, 0.6964], ["Sb", "4c", 0.2234, 0.25, 0.9603]], "relaxed_in": "r²SCAN", "starting_structure": "a guess, made by putting other elements into a known structure and scaling its cell"}, "values": {"plasma_frequency_eV": 2.76, "rms_fermi_velocity_1e5_m_per_s": 3.56, "resistivity_times_mean_free_path_1e-16_ohm_m2": 24.6, "lowest_plasma_frequency_eV": 1.29, "highest_plasma_frequency_eV": 4.33, "resistivity_times_mean_free_path_along_best_axis_1e-16_ohm_m2": 10.5, "resistivity_times_mean_free_path_along_worst_axis_1e-16_ohm_m2": 95.6}, "ground_state": {"method": "r²SCAN", "program": "dft", "energy_above_hull_meV_per_atom": 153, "magnetic_order": "antiferromagnetic"}, "notes_on_the_results": {"notes": ["The plasma frequency is 4.33 eV along b, 1.57 along a and 1.29 along c, with a root mean square of 2.76. On their own k-mesh, these sums have 0.42 states per eV and atom at the Fermi level.", "The resistivity times λ is 10.5 × 10⁻¹⁶ Ω m² along b, 62.9 along a and 95.6 along c, with a harmonic mean of 24.6."]}, "run_times": {"this_property": ["r²SCAN single point with band energies, 10 runs (16 atoms, 300 k-points, spin-polarised): from 65 s (bands at 196 k-points) to 4.1 min (bands at 320 k-points) on 16 vCPUs (Intel Xeon), summing to 22 min.", "BoltzTraP2, band interpolation and Boltzmann transport, 4 runs (16 atoms, 20 bands): from 3 s (196 irreducible k-points) to 12 s (1,413 irreducible k-points) on 4 vCPUs (AMD EPYC), summing to 25 s.", "Together these used 5.8 vCPU-hours."]}}